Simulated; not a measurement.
{"formula": "Ba2CaMnN4", "space_group": "Pbca", "property": "Bader charges", "method": {"name": "r²SCAN, with Bader's analysis of the density", "program": "our DFT code", "known_error": "In our tests on over 100 crystals, our DFT code's and VASP's mean charges of an element differed by 0.01 e in the median, and by about 0.3 e at most, in perchlorates, where our DFT code's match a calculation with all the electrons."}, "notes": ["Sites are numbered by element in the order of the structure's list, and are given only where an element's atoms differ by 0.05 e or more.", "A Bader charge is not an oxidation state: in a salt it's usually smaller, and in an alloy it also counts how the atoms share the space.", "Our own script averages the atoms' charges, and gives any maximum of the density on a bond between two like atoms of a non-metal or metalloid to those atoms.", "Electrons between the atoms, as in an electride, count as an atom's unless the density has a maximum there.", "The remaining notes are on the crystal's structure and ground state.", "r²SCAN can give a metal moments that are too large, or that the real one lacks, and can choose the wrong order."], "caution": "The crystal's structure or ground state is in some doubt; see the notes after the results.", "values": {"mean_charges_e": {"Ba": 1.41, "Ca": 1.47, "Mn": 1.55, "N": -1.46}, "charges_of_unlike_sites_e": {"N1": -1.44, "N2": -1.47, "N3": -1.43, "N4": -1.49}, "mean_basin_volumes_Å3": {"Ba": 25.1, "Ca": 13.0, "Mn": 7.9, "N": 17.5}}, "structure": {"cell": {"a": 9.673, "b": 11.564, "c": 10.099}, "sites": [["Ba", "8c", 0.1155, 0.1436, 0.0346], ["Ba", "8c", 0.1887, 0.6169, 0.7405], ["Ca", "8c", 0.036, 0.6046, 0.1151], ["Mn", "8c", 0.2202, 0.6224, 0.4066], ["N", "8c", 0.0971, 0.534, 0.3342], ["N", "8c", 0.137, 0.7266, 0.502], ["N", "8c", 0.1735, 0.1906, 0.2952], ["N", "8c", 0.1735, 0.0374, 0.5058]], "relaxed_in": "r²SCAN", "starting_structure": "a guess, made by putting other elements into another crystal's structure, and relaxing or resizing it with learned potentials"}, "ground_state": {"method": "r²SCAN", "program": "our DFT code", "energy_above_hull_meV_per_atom": 0, "magnetic_order": "ferromagnetic", "kind_of_order_is_decided_in_this_method": false}, "notes_on_the_results": {"notes": ["The remaining notes are on the crystal's structure and ground state.", "The magnetic order is undecided, since the lowest states are too close to rank with confidence.", "The ground state's Fermi level lies about 0.5 eV above a gap of about 0.8 eV, with 8 electrons between them for every 64 atoms.", "Without a U, r²SCAN may turn an insulating nitride with moments into a metal: in our tests HSE06 opened a gap of over 0.3 eV in 12 of 40 such metals."]}, "run_times": {"this_property": ["Our DFT code, r²SCAN single point with Bader charges (64 atoms, 96 k-points, spin-polarised): 4.8 min on 16 vCPUs (AMD EPYC)."]}}